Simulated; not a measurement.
{"formula": "Sr10MgRu4O20", "space_group": "I4/m", "property": "Bader charges", "method": {"name": "r²SCAN, with Bader's analysis of the density", "program": "our DFT code", "known_error": "In our tests on over 100 crystals, our DFT code's and VASP's mean charges of an element differed by 0.01 e in the median, and by about 0.3 e at most, in perchlorates, where our DFT code's match a calculation with all the electrons."}, "notes": ["Sites are numbered by element in the order of the structure's list, and are given only where an element's atoms differ by 0.05 e or more.", "A Bader charge is not an oxidation state: in a salt it's usually smaller, and in an alloy it also counts how the atoms share the space.", "Our own script averages the atoms' charges, and gives any maximum of the density on a bond between two like atoms of a non-metal or metalloid to those atoms.", "The remaining notes are on the crystal's structure and ground state.", "r²SCAN can choose the wrong magnetic order, or give one to a crystal that really has none."], "caution": "The crystal's structure or ground state is in some doubt; see the notes after the results.", "structure": {"cell": {"a": 8.677, "c": 12.734}, "sites": [["Sr", "4e", 0, 0, 0.3535], ["Sr", "16i", 0.0971, 0.2926, 0.1468], ["Mg", "2a", 0, 0, 0], ["Ru", "8h", 0.199, 0.6006, 0], ["O", "4c", 0, 0.5, 0], ["O", "4e", 0, 0, 0.1662], ["O", "8h", 0.1009, 0.7923, 0], ["O", "8h", 0.2988, 0.3991, 0], ["O", "16i", 0.1016, 0.2988, 0.3399]], "relaxed_in": "r²SCAN", "starting_structure": "a guess, made by putting other elements into another crystal's structure, and relaxing or resizing it with learned potentials"}, "values": {"mean_charges_e": {"Sr": 1.6, "Mg": 1.75, "Ru": 1.96, "O": -1.28}, "charges_of_unlike_sites_e": {"O1": -1.14, "O2": -1.54, "O3": -1.23, "O4": -1.17, "O5": -1.32}, "mean_basin_volumes_Å3": {"Sr": 16.4, "Mg": 4.3, "Ru": 9.8, "O": 13.6}}, "ground_state": {"method": "r²SCAN", "program": "our DFT code", "energy_above_hull_meV_per_atom": 0, "magnetic_order": "antiferromagnetic"}, "notes_on_the_results": {"notes": ["The remaining notes are on the crystal's structure and ground state.", "Against the structure on which the magnetic orders were first compared, the lowest one's relaxation strains the crystal by up to 1.1%.", "Without a U, the gap in r²SCAN of a compound with moments on an open d shell can be several times too narrow.", "The ground state leaves out spin–orbit coupling, which is strong on Ru, and can change or remove the moments, and with them the order and any gap."]}, "run_times": {"this_property": ["Our DFT code, r²SCAN single point with Bader charges (35 atoms, 75 k-points, spin-polarised): 75 s on 16 vCPUs (AMD EPYC)."]}}